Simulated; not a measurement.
{"property": "wetting of a surface by a metal: the energies of its first pseudomorphic layers", "metal": "Rh", "substrate": "Cu(110)", "series": ["Whole layers on Cu(110), by the metal", "Whole layers of Rh, by the substrate"], "slab": "The slab was cut from the bulk crystal, and its lowest 3 atoms are held. Its cell has 11 atoms.", "method": "Plane-wave PAW DFT, with a dipole correction, a 19×13 k-mesh and 0.15 eV of Gaussian smearing, from which the energies are extrapolated to none. r²SCAN+rVV10 (cutoff 450 eV) chose the structures. PBEsol (420 eV), rev-vdW-DF2 (420 eV) and RPBE (420 eV) relaxed those again wherever they give a value, with no wider search. Each of these has its own lattice constant. In the DFT code each final energy had a search for lower electronic states with collinear spins, which doesn't try every magnetic order. There is no spin–orbit, zero-point or thermal term, and no vibrations were calculated. The free atom is in each method's lowest state, which needn't be the real atom's.", "search": "Each layer has one atom in the face's smallest cell. It was relaxed from each deep hollow of the best stack so far. The stacks of two and three were also built whole on the clean slab, with each layer in either of its two deepest places, and relaxed. Each method then relaxed the best again from a shifted start with no symmetry, while the other places may be saddles. The buried layer began as the first, with its atom and the substrate's top one swapped. The face's smallest cell allows nothing with a longer period, such as a slightly denser or looser layer, a dislocation, a ripple, or an alloy or antiferromagnetic order within a layer, any of which could lie lower. The clean face is unreconstructed too, which favours wetting where the real one reconstructs.", "definitions": "A layer's energy is the best stack's with it less the best without it, for each atom, over the unstrained bulk metal. If the first is negative, a whole layer is lower than large islands on this bare surface, so the metal wets it in equilibrium. If it's positive, this pseudomorphic layer alone doesn't wet.", "known_errors": "This method missed our own mark against measurements. In r²SCAN+rVV10 the first layer's sign gave the observed growth in 29 of 35 pairs, and wrongly said 'wets' in 1 and 'does not wet' in 5, while guessing that metals alone are wetted gets 29. Most of the latter misses are cobalt's. Real growth needn't be in equilibrium, and no nitride or carbide was among those pairs. On twelve of their own faces, metals' layers, which should be zero, were within 0.04 eV of it (about 1% of their cohesive energies). The smallest cell can hold a layer that isn't stable. ", "layers'_energies_over_the_bulk_metal_eV": {"layer 1": {"r²SCAN+rVV10": 0.6, "PBEsol": 0.68, "rev-vdW-DF2": 0.69, "RPBE": 0.6}, "layer 2": {"r²SCAN+rVV10": 0.14, "PBEsol": 0.09, "rev-vdW-DF2": 0.08, "RPBE": 0.01}, "layer 3": {"r²SCAN+rVV10": 0.26, "PBEsol": 0.25, "rev-vdW-DF2": 0.22, "RPBE": 0.17}}, "agreement_on_the_sign": {"layer 1": "all 4 methods agree", "layer 2": "too close to tell, as a value is within 0.04 eV of zero", "layer 3": "all 4 methods agree"}, "first_layer's_change_of_the_surface_energy_J_per_m2": {"r²SCAN+rVV10": 1.08, "PBEsol": 1.22, "rev-vdW-DF2": 1.2, "RPBE": 1.01}, "first_layer's_binding_against_free_atoms_eV": {"r²SCAN+rVV10": 5.18, "PBEsol": 5.99, "rev-vdW-DF2": 5.42, "RPBE": 4.39}, "first_layer_buried_under_the_substrate's_top_layer_over_lying_on_it_eV": {"r²SCAN+rVV10": -0.37, "PBEsol": -0.41, "rev-vdW-DF2": -0.42, "RPBE": -0.39}, "free_atom's_unpaired_electrons": {"r²SCAN+rVV10": 3.0, "PBEsol": 3.0, "rev-vdW-DF2": 3.0, "RPBE": 3.0}, "bulk_metal_cohesive_energy_eV": {"r²SCAN+rVV10": 5.79, "PBEsol": 6.68, "rev-vdW-DF2": 6.11, "RPBE": 4.99}, "in_r²SCAN+rVV10": {"surface_cell_ang": [[2.518, 0.0], [0.0, 3.561]], "bulk_metal": "fcc, with a = 3.788 Å", "principal_strains_of_the_layers_percent": {"against its own fcc (110)": [-6.0, -6.0]}, "clean_slab": {"work_function_eV": 4.39}, "with 1 layer": {"neighbours_beneath_from_the_first_layer_up": ["4 Cu at 2.55 Å and 1 Cu at 2.59 Å, and straight above Cu at a depth of 2.59 Å"], "bader_charges_from_the_first_layer_up_e": [-0.17], "Hirshfeld_moments_from_the_first_layer_up_muB": [0.79], "top_layer's_d_band_centre_within_-10_to_8_eV_of_the_Fermi_level_eV": -1.6, "work_function_eV": 4.88, "atoms_ang": ["Cu 0.000 0.000 2.000", "Cu 1.259 1.780 3.259", "Cu 0.000 0.000 4.518", "Cu 1.259 1.780 5.777", "Cu 0.000 0.000 7.036", "Cu 1.259 1.780 8.296", "Cu 0.000 0.000 9.552", "Cu 1.259 1.780 10.817", "Cu 0.000 0.000 12.067", "Cu 1.259 1.780 13.329", "Cu 0.000 0.000 14.597", "Rh 1.259 1.780 15.917"]}, "with 2 layers": {"neighbours_beneath_from_the_first_layer_up": ["4 Cu at 2.61 Å and 1 Cu at 2.67 Å, and straight above Cu at a depth of 2.67 Å", "4 Rh at 2.54 Å and 1 Cu at 2.72 Å, and straight above Cu at a depth of 2.72 Å"], "bader_charges_from_the_first_layer_up_e": [-0.12, -0.03], "Hirshfeld_moments_from_the_first_layer_up_muB": [0.28, 0.47], "top_layer's_d_band_centre_within_-10_to_8_eV_of_the_Fermi_level_eV": -1.98, "work_function_eV": 5.09, "atoms_ang": ["Cu 0.000 0.000 2.000", "Cu 1.259 1.780 3.259", "Cu 0.000 0.000 4.518", "Cu 1.259 1.780 5.776", "Cu 0.000 0.000 7.035", "Cu 1.259 1.780 8.292", "Cu 0.000 0.000 9.553", "Cu 1.260 1.780 10.809", "Cu 0.001 0.000 12.067", "Cu 1.260 1.780 13.325", "Cu 0.001 0.000 14.566", "Rh 1.260 1.780 15.993", "Rh 2.519 3.561 17.288"]}, "with 3 layers": {"neighbours_beneath_from_the_first_layer_up": ["4 Cu at 2.58 Å and 1 Cu at 2.62 Å, and straight above Cu at a depth of 2.62 Å", "4 Rh at 2.61 Å and 1 Cu at 2.82 Å, and straight above Cu at a depth of 2.82 Å", "4 Rh at 2.57 Å and 1 Rh at 2.80 Å, and straight above Rh at a depth of 2.80 Å"], "bader_charges_from_the_first_layer_up_e": [-0.13, 0.01, -0.02], "Hirshfeld_moments_from_the_first_layer_up_muB": [0.03, 0.17, 0.43], "top_layer's_d_band_centre_within_-10_to_8_eV_of_the_Fermi_level_eV": -1.89, "work_function_eV": 4.81, "atoms_ang": ["Cu 0.000 0.000 2.000", "Cu 1.259 1.780 3.259", "Cu 0.000 0.000 4.518", "Cu 1.259 1.780 5.774", "Cu 0.000 0.000 7.031", "Cu 1.259 1.780 8.288", "Cu 0.000 0.000 9.545", "Cu 1.259 1.780 10.804", "Cu 0.000 0.000 12.055", "Cu 1.259 1.780 13.320", "Cu 0.000 0.000 14.555", "Rh 1.259 1.780 15.938", "Rh 2.518 3.561 17.372", "Rh 3.777 5.341 18.740"]}, "with the buried layer": {"top_atoms_ang": ["Cu 0.000 0.000 12.084", "Cu 1.259 1.780 13.336", "Rh 0.000 0.000 14.755", "Cu 1.259 1.780 16.021"]}}, "run_times": ["r²SCAN+rVV10 relaxation of a bulk metal in the DFT code, 2 runs (1 atoms): 8 to 9 s each on 8 vCPUs (AMD EPYC).", "r²SCAN+rVV10 relaxation of a clean slab (11 atoms): 84 s on 16 vCPUs (AMD EPYC).", "r²SCAN+rVV10 relaxation of whole layers, with the search for lower states, in the DFT code, 16 runs (12 to 14 atoms): 167 to 1,954 s each on 8 vCPUs (AMD EPYC, AMD EPYC 9755, Intel Xeon).", "r²SCAN+rVV10 relaxation of whole layers from a shifted start, with no symmetry, in the DFT code, 4 runs (12 to 14 atoms): 116 to 155 s each on 8 vCPUs (AMD EPYC).", "PBEsol relaxation of a bulk metal in the DFT code, 2 runs (1 atoms): 7 to 8 s each on 8 vCPUs (AMD EPYC).", "PBEsol relaxation of a clean slab (11 atoms): 15 s on 16 vCPUs (AMD EPYC).", "PBEsol relaxation of whole layers, with the search for lower states, in the DFT code, 4 runs (12 to 14 atoms): 93 to 160 s each on 8 vCPUs (AMD EPYC).", "PBEsol relaxation of whole layers from a shifted start, with no symmetry, in the DFT code, 4 runs (12 to 14 atoms): 40 to 53 s each on 8 vCPUs (AMD EPYC).", "rev-vdW-DF2 relaxation of a bulk metal in the DFT code, 2 runs (1 atoms): 8 s each on 8 vCPUs (AMD EPYC).", "rev-vdW-DF2 relaxation of a clean slab (11 atoms): 16 s on 16 vCPUs (AMD EPYC).", "rev-vdW-DF2 relaxation of whole layers, with the search for lower states, in the DFT code, 4 runs (12 to 14 atoms): 108 to 117 s each on 8 vCPUs (AMD EPYC).", "rev-vdW-DF2 relaxation of whole layers from a shifted start, with no symmetry, in the DFT code, 4 runs (12 to 14 atoms): 45 to 56 s each on 8 vCPUs (AMD EPYC).", "RPBE relaxation of a bulk metal in the DFT code, 2 runs (1 atoms): 6 to 8 s each on 8 vCPUs (AMD EPYC).", "RPBE relaxation of a clean slab (11 atoms): 14 s on 16 vCPUs (AMD EPYC).", "RPBE relaxation of whole layers, with the search for lower states, in the DFT code, 4 runs (12 to 14 atoms): 92 to 132 s each on 8 vCPUs (AMD EPYC).", "RPBE relaxation of whole layers from a shifted start, with no symmetry, in the DFT code, 4 runs (12 to 14 atoms): 51 to 117 s each on 8 vCPUs (AMD EPYC).", "r²SCAN+rVV10 single point of a clean slab, with the search for lower states, in the DFT code (11 atoms): 66 s on 16 vCPUs (AMD EPYC).", "r²SCAN+rVV10 states of a free atom in the DFT code (1 atoms): 35 s on 8 vCPUs (AMD EPYC).", "PBEsol single point of a clean slab, with the search for lower states, in the DFT code (11 atoms): 39 s on 16 vCPUs (AMD EPYC).", "PBEsol states of a free atom in the DFT code (1 atoms): 15 s on 8 vCPUs (AMD EPYC).", "rev-vdW-DF2 single point of a clean slab, with the search for lower states, in the DFT code (11 atoms): 42 s on 16 vCPUs (AMD EPYC).", "rev-vdW-DF2 states of a free atom in the DFT code (1 atoms): 26 s on 8 vCPUs (AMD EPYC).", "RPBE single point of a clean slab, with the search for lower states, in the DFT code (11 atoms): 42 s on 16 vCPUs (AMD EPYC).", "RPBE states of a free atom in the DFT code (1 atoms): 13 s on 8 vCPUs (AMD EPYC)."]}